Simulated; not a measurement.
{"series": "Thermal ALD on Rh(100) from Rh(EtCp)(chd)", "what_changes": "the co-reactant", "about": "These values are gathered from the members' own records, and the series may have further members that aren't given here. A pair of members is compared in the methods that have both. The methods disagree on it if two put it in opposite orders, each by more than any stated margin, and it's otherwise too close to tell if one is within that margin. Signs are counted likewise. A percentage is null where the mean size is within the margin. Agreement between methods doesn't show that they're right.", "quantities": [{"quantity": "the lowest temperature at which the film grows, limited or not, in K", "methods_and_checks": ["Our own mean-field simulations of thermal ALD on one face of the film, every 25 °C from 50 to 650 °C, with rate constants from plane-wave DFT: rev-vdW-DF2's structures and vibrations, and each functional's single points. Doses are 10 Pa of the precursor for 2 s and 100 Pa of each co-reactant for 10 s. optB88-vdW is close kin to rev-vdW-DF2, and RPBE has no dispersion, which can give a molecule a false barrier to landing. The model has only the film's own surface and buries free carbon only where a quantity says so, so it can miss the decomposition that ends a real window. It assumes that by-products never return, so that an uphill cycle can run, that a dose of Si or B limits itself, and that just one layer of a compound film can react in a cycle, and mixes freely. It also assumes that H and a co-reactant's own species don't crowd the precursor's, though in DFT's layers they do. Many windows rest on that, so a note gives rev-vdW-DF2's value with shared crowding where it differs. Each cycle has its own list of steps, whose choice can change a carbon-bearing precursor's growth hundreds of times, and decide whether there is any. A full layer can jam, since a step's products need their whole size in it, which can give a false lack of growth. Growth can be very sensitive to those sizes: making one residue 7% smaller cut one cycle's a hundredfold, and giving fragments that differ only in H their own sizes, in place of one, moved some onsets by over 200 K, in several functionals alike. Growth counts as the film's where it's near its composition, the precursor doesn't go on depositing with its residues, and no one foreign solid stays favoured, with over one atom a nm² of its foreign elements on the face, through all the doses (in unlimited growth, the precursor's) of the last cycle, or of most of the last ones where they swing. One usually is after some dose, so a real film may be impure. Growth doesn't count as self-limited where a longer dose of the precursor, or of a co-reactant with Al or Zn, was found to raise the deposit steeply, to several layers. All four functionals put every checked deposition from a halide, a carbonyl or RuO4 too far uphill, by about half of its enthalpy's mean size, so a lack of growth, or etching, may be false even where they agree. This model missed our pass mark against published processes (70% of each outcome right, and temperatures within 50 K, better than guessing their median and 75% in order). So did an earlier version, whose cases guided its changes. It ran at its own doses, on flat faces, and is fitted to no case, but wasn't built blind to any. Growth counted, self-limited or not, at any temperature that the paper tried, unless one foreign solid stayed favoured. The figures are rev-vdW-DF2's. Its new cases are too few for a pass. Of 6 processes that grew the metal, it grew it in 3, but all of those are just old cases with one more dose. In 6 that grew an oxide or a nitride, it grew no metal, but nothing else either. For 7 precursors, its temperatures of decomposition were a mean 219 K from the published ones (42% of the absolute temperature; +162 K with its sign), or 120 K (23%; +40 K) if their carbon can become graphite, against 85 K for guessing their median. Many of the published ones are only upper bounds, and one is disputed. On the old cases, which are no test of the changes, it grew the metal in 19 of the 24 that did (RPBE in 4, and rev-vdW-DF2 in 2 if every adsorbate crowds every other), and wrongly in 3 of the 11 that didn't. It was off by 78 K (16%; +58 K) in 18 lowest reported temperatures of growth, against 47 K for guessing, and by 267 K (50%; +255 K) in 8 of decomposition, or 126 K (24%; +37 K) with graphite, against 86 K. Temperatures outside 50 to 650 °C count as those ends, and without graphite 9 of the 15 precursors didn't decompose below 650 °C. Most of the processes that grew the metal burn the ligands of Ru, Rh or Ir, and none confirms the model's growth from a chloride, or of a silicide or an aluminide. The model also missed our pass mark on published processes for Co, Cu, Ni, Pt, W and four nitrides, with no silicide or aluminide among them. They were listed beforehand, but the model was then changed after runs on closely related cycles, and a few weren't calculated. In rev-vdW-DF2 it grew the metal in 13 of 15 that did (7 if every adsorbate crowds every other, and 4 in RPBE), though two of those were only a Cu precursor's own decomposition. The count stayed at 13 until more of nitrogen's steps were added, which made it 14, but that came after these results had been seen, so the gain is no test. It grew the metal in just 2 of 12 more that had been set aside as poorer tests. It grew a conducting nitride in 2 of 10 that did, and only from 450 °C. Of 28 that gave an oxide, another nitride or nothing, it wrongly grew the conductor in 11 (4 with that crowding), and nothing in 14. With O₂ or O₃ as the only co-reactant, all 12 processes of Co, Cu, Ni and W really gave oxides, but it gave the metal in 7. It was off by a mean 122 K (23% of the absolute temperature; +89 K with its sign) in 11 lowest reported temperatures of growth, most of all on the nitrides, against 79 K for guessing their median. In 11 temperatures of decomposition, many only bounds and none on Cu or Ni, it was off by 264 K (51%; +264 K), or 135 K (26%; +84 K) with graphite, against 66 K. Those figures count as 650 °C the 2 that didn't grow below that, and the 7 that didn't decompose (1 with graphite)."], "members": [{"member": "CH3OH", "note": "None up to 923 K in rev-vdW-DF2, r²SCAN+rVV10, optB88-vdW and RPBE. The precursor's carbon has no sink in the model's main runs, so any that stays shuts the face, and limits the growth by assumption. A lack of deposition by the precursor alone, or a window's upper end, is therefore no sign that it's stable. In the other limit, if its carbon can also become graphite with no barrier, which may be too easy, the precursor alone first goes on depositing at 275 °C in rev-vdW-DF2. Only bare C atoms and chains become graphite, so any other fragments can jam the face, and delay that by over 100 K."}, {"member": "H2", "note": "None up to 923 K in optB88-vdW and RPBE. With shared crowding, none. The cycles already deposit from 498 K in rev-vdW-DF2 (solid C) and 473 K in optB88-vdW (solid C), and only the favouring of that solid keeps this from counting. How much of it would form wasn't calculated. At 350 °C rev-vdW-DF2 favours solid C after Rh(EtCp)(chd), by 0.66 eV an atom. The model keeps such atoms on top, for another dose to remove, so a real film may be less pure, or that solid. The precursor's carbon has no sink in the model's main runs, so any that stays shuts the face, and limits the growth by assumption. A lack of deposition by the precursor alone, or a window's upper end, is therefore no sign that it's stable. In the other limit, if its carbon can also become graphite with no barrier, which may be too easy, the precursor alone first goes on depositing at 275 °C in rev-vdW-DF2. Only bare C atoms and chains become graphite, so any other fragments can jam the face, and delay that by over 100 K.", "rev-vdW-DF2": 573.0, "r²SCAN+rVV10": 523.0}, {"member": "H2O", "note": "None up to 923 K in RPBE. With shared crowding, 823 K. At 325 °C rev-vdW-DF2 favours solid C after Rh(EtCp)(chd), by 0.63 eV an atom. The model keeps such atoms on top, for another dose to remove, so a real film may be less pure, or that solid. The precursor's carbon has no sink in the model's main runs, so any that stays shuts the face, and limits the growth by assumption. A lack of deposition by the precursor alone, or a window's upper end, is therefore no sign that it's stable. In the other limit, if its carbon can also become graphite with no barrier, which may be too easy, the precursor alone first goes on depositing at 275 °C in rev-vdW-DF2. Only bare C atoms and chains become graphite, so any other fragments can jam the face, and delay that by over 100 K. Near or below the simulated amounts of O*, DFT's layers rebuild the face or react, so their saturation is unsure, and a real face may go on reacting.", "rev-vdW-DF2": 498.0, "r²SCAN+rVV10": 548.0, "optB88-vdW": 498.0}, {"member": "HCOOH", "note": "None up to 923 K in RPBE. With shared crowding, 898 K. The cycles already deposit from 598 K in rev-vdW-DF2 (solid C), 623 K in r²SCAN+rVV10 (solid C) and 623 K in optB88-vdW (solid C), and only the favouring of that solid keeps this from counting. How much of it would form wasn't calculated. At 400 °C rev-vdW-DF2 favours solid C after Rh(EtCp)(chd), by 0.68 eV an atom. The model keeps such atoms on top, for another dose to remove, so a real film may be less pure, or that solid. The precursor's carbon has no sink in the model's main runs, so any that stays shuts the face, and limits the growth by assumption. A lack of deposition by the precursor alone, or a window's upper end, is therefore no sign that it's stable. In the other limit, if its carbon can also become graphite with no barrier, which may be too easy, the precursor alone first goes on depositing at 275 °C in rev-vdW-DF2. Only bare C atoms and chains become graphite, so any other fragments can jam the face, and delay that by over 100 K. At 350 to 375 °C in optB88-vdW the cycles don't settle, but swing, and their mean is given. Such swings need the model's uniform layer, and may not be real.", "rev-vdW-DF2": 673.0, "r²SCAN+rVV10": 723.0, "optB88-vdW": 673.0}, {"member": "N2H4", "note": "None up to 923 K in RPBE. With shared crowding, 748 K. The cycles already deposit from 698 K in r²SCAN+rVV10 (solid C) and 673 K in optB88-vdW (solid C), and only the favouring of that solid keeps this from counting. How much of it would form wasn't calculated. At 400 °C, in most or all of the last cycles, rev-vdW-DF2 favours solid C after Rh(EtCp)(chd), by 0.67 eV an atom. The model keeps such atoms on top, for another dose to remove, so a real film may be less pure, or that solid. The precursor's carbon has no sink in the model's main runs, so any that stays shuts the face, and limits the growth by assumption. A lack of deposition by the precursor alone, or a window's upper end, is therefore no sign that it's stable. In the other limit, if its carbon can also become graphite with no barrier, which may be too easy, the precursor alone first goes on depositing at 275 °C in rev-vdW-DF2. Only bare C atoms and chains become graphite, so any other fragments can jam the face, and delay that by over 100 K. At 400 °C in rev-vdW-DF2; 425 °C in optB88-vdW the cycles don't settle, but swing, and their mean is given. Such swings need the model's uniform layer, and may not be real.", "rev-vdW-DF2": 673.0, "r²SCAN+rVV10": 723.0, "optB88-vdW": 698.0}, {"member": "NH3", "note": "None up to 923 K in RPBE. With shared crowding, 923 K. The cycles already deposit from 723 K in rev-vdW-DF2 (solid C), 723 K in r²SCAN+rVV10 (solid C) and 748 K in optB88-vdW (solid C), and only the favouring of that solid keeps this from counting. How much of it would form wasn't calculated. The precursor's carbon has no sink in the model's main runs, so any that stays shuts the face, and limits the growth by assumption. A lack of deposition by the precursor alone, or a window's upper end, is therefore no sign that it's stable. In the other limit, if its carbon can also become graphite with no barrier, which may be too easy, the precursor alone first goes on depositing at 275 °C in rev-vdW-DF2. Only bare C atoms and chains become graphite, so any other fragments can jam the face, and delay that by over 100 K. Near or below the simulated amounts of N*, DFT's layers rebuild the face or react, so their saturation is unsure, and a real face may go on reacting.", "rev-vdW-DF2": 748.0, "r²SCAN+rVV10": 773.0, "optB88-vdW": 798.0}, {"member": "O2", "note": "None up to 923 K in RPBE. With shared crowding, 623 K. At 300 °C rev-vdW-DF2 favours solid C after Rh(EtCp)(chd), by 0.79 eV an atom; and RhO2 after O2, by 0.44 eV an atom. The model keeps such atoms on top, for another dose to remove, so a real film may be less pure, or that solid. The precursor's carbon has no sink in the model's main runs, so any that stays shuts the face, and limits the growth by assumption. A lack of deposition by the precursor alone, or a window's upper end, is therefore no sign that it's stable. In the other limit, if its carbon can also become graphite with no barrier, which may be too easy, the precursor alone first goes on depositing at 275 °C in rev-vdW-DF2. Only bare C atoms and chains become graphite, so any other fragments can jam the face, and delay that by over 100 K. RhO2 leaves as fast as its vapour pressure in the model allows at 350 to 425 °C in RPBE. That rate is an upper bound, and the pressure can be several powers of ten off, so any etching, onset or end of growth there is unsure. Up to 400 °C the film is etched as RhO2 in only some functionals (375 to 400 °C in RPBE), so that may be their error. At 375 °C that gas's vapour pressure is about 1e-17 Pa in rev-vdW-DF2, 1e-23 Pa in r²SCAN+rVV10, 1e-18 Pa in optB88-vdW and 1e-5 Pa in RPBE. Near or below the simulated amounts of O*, DFT's layers rebuild the face or react, so their saturation is unsure, and a real face may go on reacting.", "rev-vdW-DF2": 448.0, "r²SCAN+rVV10": 498.0, "optB88-vdW": 448.0}, {"member": "O2 and then H2", "note": "None up to 923 K in RPBE. With shared crowding, 323 K. At 275 °C rev-vdW-DF2 favours solid C after Rh(EtCp)(chd), by 0.74 eV an atom; and RhO2 after O2, by 0.46 eV an atom. The model keeps such atoms on top, for another dose to remove, so a real film may be less pure, or that solid. The precursor's carbon has no sink in the model's main runs, so any that stays shuts the face, and limits the growth by assumption. A lack of deposition by the precursor alone, or a window's upper end, is therefore no sign that it's stable. In the other limit, if its carbon can also become graphite with no barrier, which may be too easy, the precursor alone first goes on depositing at 275 °C in rev-vdW-DF2. Only bare C atoms and chains become graphite, so any other fragments can jam the face, and delay that by over 100 K. RhO2 leaves as fast as its vapour pressure in the model allows at 350 to 425 °C in RPBE. That rate is an upper bound, and the pressure can be several powers of ten off, so any etching, onset or end of growth there is unsure. At 200 °C in optB88-vdW the cycles don't settle, but swing, and their mean is given. Such swings need the model's uniform layer, and may not be real. Up to 400 °C the film is etched as RhO2 in only some functionals (375 to 400 °C in RPBE), so that may be their error. At 375 °C that gas's vapour pressure is about 1e-17 Pa in rev-vdW-DF2, 1e-23 Pa in r²SCAN+rVV10, 1e-18 Pa in optB88-vdW and 1e-5 Pa in RPBE. Near or below the simulated amounts of O*, DFT's layers rebuild the face or react, so their saturation is unsure, and a real face may go on reacting.", "rev-vdW-DF2": 423.0, "r²SCAN+rVV10": 473.0, "optB88-vdW": 423.0}, {"member": "O3", "note": "None up to 923 K in RPBE. With shared crowding, 623 K. At 300 °C rev-vdW-DF2 favours solid C after Rh(EtCp)(chd), by 0.79 eV an atom; and RhO2 after O3, by 0.44 eV an atom. The model keeps such atoms on top, for another dose to remove, so a real film may be less pure, or that solid. The precursor's carbon has no sink in the model's main runs, so any that stays shuts the face, and limits the growth by assumption. A lack of deposition by the precursor alone, or a window's upper end, is therefore no sign that it's stable. In the other limit, if its carbon can also become graphite with no barrier, which may be too easy, the precursor alone first goes on depositing at 275 °C in rev-vdW-DF2. Only bare C atoms and chains become graphite, so any other fragments can jam the face, and delay that by over 100 K. RhO2 leaves as fast as its vapour pressure in the model allows at 350 to 450 °C in RPBE. That rate is an upper bound, and the pressure can be several powers of ten off, so any etching, onset or end of growth there is unsure. Up to 400 °C the film is etched as RhO2 in only some functionals (375 to 400 °C in RPBE), so that may be their error. At 375 °C that gas's vapour pressure is about 1e-17 Pa in rev-vdW-DF2, 1e-23 Pa in r²SCAN+rVV10, 1e-18 Pa in optB88-vdW and 1e-5 Pa in RPBE. Near or below the simulated amounts of O*, DFT's layers rebuild the face or react, so their saturation is unsure, and a real face may go on reacting.", "rev-vdW-DF2": 448.0, "r²SCAN+rVV10": 498.0, "optB88-vdW": 448.0}, {"member": "O3 and then H2", "note": "None up to 923 K in RPBE. With shared crowding, 323 K. At 275 °C rev-vdW-DF2 favours solid C after Rh(EtCp)(chd), by 0.74 eV an atom; and RhO2 after O3, by 0.46 eV an atom. The model keeps such atoms on top, for another dose to remove, so a real film may be less pure, or that solid. The precursor's carbon has no sink in the model's main runs, so any that stays shuts the face, and limits the growth by assumption. A lack of deposition by the precursor alone, or a window's upper end, is therefore no sign that it's stable. In the other limit, if its carbon can also become graphite with no barrier, which may be too easy, the precursor alone first goes on depositing at 275 °C in rev-vdW-DF2. Only bare C atoms and chains become graphite, so any other fragments can jam the face, and delay that by over 100 K. RhO2 leaves as fast as its vapour pressure in the model allows at 350 to 450 °C in RPBE. That rate is an upper bound, and the pressure can be several powers of ten off, so any etching, onset or end of growth there is unsure. Up to 400 °C the film is etched as RhO2 in only some functionals (375 to 400 °C in RPBE), so that may be their error. At 375 °C that gas's vapour pressure is about 1e-17 Pa in rev-vdW-DF2, 1e-23 Pa in r²SCAN+rVV10, 1e-18 Pa in optB88-vdW and 1e-5 Pa in RPBE. Near or below the simulated amounts of O*, DFT's layers rebuild the face or react, so their saturation is unsure, and a real face may go on reacting.", "rev-vdW-DF2": 423.0, "r²SCAN+rVV10": 473.0, "optB88-vdW": 423.0}], "agreement": {"margin": 25.0, "all methods": {"on_each_member's_sign": {"agree": 9, "disagree": 0}, "on_each_pair's_order": {"agree": 26, "disagree": 0, "too_close_to_tell": 10}}, "r²SCAN+rVV10 against rev-vdW-DF2": {"on_each_member's_sign": {"agree": 9, "disagree": 0}, "on_each_pair's_order": {"agree": 26, "disagree": 0, "too_close_to_tell": 10}, "mean_difference": 36.1, "mean_absolute_difference_as_percent_of_the_mean_size": 8.7, "mean_absolute_difference_in_changes_between_members_as_percent_of_their_mean_size": 18.1}, "optB88-vdW against rev-vdW-DF2": {"on_each_member's_sign": {"agree": 8, "disagree": 0}, "on_each_pair's_order": {"agree": 21, "disagree": 0, "too_close_to_tell": 7}, "mean_difference": 9.38, "mean_absolute_difference_as_percent_of_the_mean_size": 1.7, "mean_absolute_difference_in_changes_between_members_as_percent_of_their_mean_size": 11.2}}}, {"quantity": "the width of the film's window of self-limited growth up to 400 °C, in K (25 for each temperature in it)", "methods_and_checks": ["Our own mean-field simulations of thermal ALD on one face of the film, every 25 °C from 50 to 650 °C, with rate constants from plane-wave DFT: rev-vdW-DF2's structures and vibrations, and each functional's single points. Doses are 10 Pa of the precursor for 2 s and 100 Pa of each co-reactant for 10 s. optB88-vdW is close kin to rev-vdW-DF2, and RPBE has no dispersion, which can give a molecule a false barrier to landing. The model has only the film's own surface and buries free carbon only where a quantity says so, so it can miss the decomposition that ends a real window. It assumes that by-products never return, so that an uphill cycle can run, that a dose of Si or B limits itself, and that just one layer of a compound film can react in a cycle, and mixes freely. It also assumes that H and a co-reactant's own species don't crowd the precursor's, though in DFT's layers they do. Many windows rest on that, so a note gives rev-vdW-DF2's value with shared crowding where it differs. Each cycle has its own list of steps, whose choice can change a carbon-bearing precursor's growth hundreds of times, and decide whether there is any. A full layer can jam, since a step's products need their whole size in it, which can give a false lack of growth. Growth can be very sensitive to those sizes: making one residue 7% smaller cut one cycle's a hundredfold, and giving fragments that differ only in H their own sizes, in place of one, moved some onsets by over 200 K, in several functionals alike. Growth counts as the film's where it's near its composition, the precursor doesn't go on depositing with its residues, and no one foreign solid stays favoured, with over one atom a nm² of its foreign elements on the face, through all the doses (in unlimited growth, the precursor's) of the last cycle, or of most of the last ones where they swing. One usually is after some dose, so a real film may be impure. Growth doesn't count as self-limited where a longer dose of the precursor, or of a co-reactant with Al or Zn, was found to raise the deposit steeply, to several layers. All four functionals put every checked deposition from a halide, a carbonyl or RuO4 too far uphill, by about half of its enthalpy's mean size, so a lack of growth, or etching, may be false even where they agree. This model missed our pass mark against published processes (70% of each outcome right, and temperatures within 50 K, better than guessing their median and 75% in order). So did an earlier version, whose cases guided its changes. It ran at its own doses, on flat faces, and is fitted to no case, but wasn't built blind to any. Growth counted, self-limited or not, at any temperature that the paper tried, unless one foreign solid stayed favoured. The figures are rev-vdW-DF2's. Its new cases are too few for a pass. Of 6 processes that grew the metal, it grew it in 3, but all of those are just old cases with one more dose. In 6 that grew an oxide or a nitride, it grew no metal, but nothing else either. For 7 precursors, its temperatures of decomposition were a mean 219 K from the published ones (42% of the absolute temperature; +162 K with its sign), or 120 K (23%; +40 K) if their carbon can become graphite, against 85 K for guessing their median. Many of the published ones are only upper bounds, and one is disputed. On the old cases, which are no test of the changes, it grew the metal in 19 of the 24 that did (RPBE in 4, and rev-vdW-DF2 in 2 if every adsorbate crowds every other), and wrongly in 3 of the 11 that didn't. It was off by 78 K (16%; +58 K) in 18 lowest reported temperatures of growth, against 47 K for guessing, and by 267 K (50%; +255 K) in 8 of decomposition, or 126 K (24%; +37 K) with graphite, against 86 K. Temperatures outside 50 to 650 °C count as those ends, and without graphite 9 of the 15 precursors didn't decompose below 650 °C. Most of the processes that grew the metal burn the ligands of Ru, Rh or Ir, and none confirms the model's growth from a chloride, or of a silicide or an aluminide. The model also missed our pass mark on published processes for Co, Cu, Ni, Pt, W and four nitrides, with no silicide or aluminide among them. They were listed beforehand, but the model was then changed after runs on closely related cycles, and a few weren't calculated. In rev-vdW-DF2 it grew the metal in 13 of 15 that did (7 if every adsorbate crowds every other, and 4 in RPBE), though two of those were only a Cu precursor's own decomposition. The count stayed at 13 until more of nitrogen's steps were added, which made it 14, but that came after these results had been seen, so the gain is no test. It grew the metal in just 2 of 12 more that had been set aside as poorer tests. It grew a conducting nitride in 2 of 10 that did, and only from 450 °C. Of 28 that gave an oxide, another nitride or nothing, it wrongly grew the conductor in 11 (4 with that crowding), and nothing in 14. With O₂ or O₃ as the only co-reactant, all 12 processes of Co, Cu, Ni and W really gave oxides, but it gave the metal in 7. It was off by a mean 122 K (23% of the absolute temperature; +89 K with its sign) in 11 lowest reported temperatures of growth, most of all on the nitrides, against 79 K for guessing their median. In 11 temperatures of decomposition, many only bounds and none on Cu or Ni, it was off by 264 K (51%; +264 K), or 135 K (26%; +84 K) with graphite, against 66 K. Those figures count as 650 °C the 2 that didn't grow below that, and the 7 that didn't decompose (1 with graphite)."], "members": [{"member": "CH3OH", "note": "The precursor's carbon has no sink in the model's main runs, so any that stays shuts the face, and limits the growth by assumption. A lack of deposition by the precursor alone, or a window's upper end, is therefore no sign that it's stable. In the other limit, if its carbon can also become graphite with no barrier, which may be too easy, the precursor alone first goes on depositing at 275 °C in rev-vdW-DF2. Only bare C atoms and chains become graphite, so any other fragments can jam the face, and delay that by over 100 K.", "rev-vdW-DF2": 0.0, "r²SCAN+rVV10": 0.0, "optB88-vdW": 0.0, "RPBE": 0.0}, {"member": "H2", "note": "With shared crowding, 0 K. The precursor's own deposition leaves 0 K of rev-vdW-DF2's window if its carbon can also become graphite with no barrier. At 350 °C rev-vdW-DF2 favours solid C after Rh(EtCp)(chd), by 0.66 eV an atom. The model keeps such atoms on top, for another dose to remove, so a real film may be less pure, or that solid. The precursor's carbon has no sink in the model's main runs, so any that stays shuts the face, and limits the growth by assumption. A lack of deposition by the precursor alone, or a window's upper end, is therefore no sign that it's stable. In the other limit, if its carbon can also become graphite with no barrier, which may be too easy, the precursor alone first goes on depositing at 275 °C in rev-vdW-DF2. Only bare C atoms and chains become graphite, so any other fragments can jam the face, and delay that by over 100 K.", "rev-vdW-DF2": 125.0, "r²SCAN+rVV10": 175.0, "optB88-vdW": 0.0, "RPBE": 0.0}, {"member": "H2O", "note": "With shared crowding, 0 K. The precursor's own deposition leaves 50 K of rev-vdW-DF2's window if its carbon can also become graphite with no barrier. At 325 °C rev-vdW-DF2 favours solid C after Rh(EtCp)(chd), by 0.63 eV an atom. The model keeps such atoms on top, for another dose to remove, so a real film may be less pure, or that solid. The precursor's carbon has no sink in the model's main runs, so any that stays shuts the face, and limits the growth by assumption. A lack of deposition by the precursor alone, or a window's upper end, is therefore no sign that it's stable. In the other limit, if its carbon can also become graphite with no barrier, which may be too easy, the precursor alone first goes on depositing at 275 °C in rev-vdW-DF2. Only bare C atoms and chains become graphite, so any other fragments can jam the face, and delay that by over 100 K. Near or below the simulated amounts of O*, DFT's layers rebuild the face or react, so their saturation is unsure, and a real face may go on reacting.", "rev-vdW-DF2": 200.0, "r²SCAN+rVV10": 150.0, "optB88-vdW": 200.0, "RPBE": 0.0}, {"member": "HCOOH", "note": "With shared crowding, 0 K. The precursor's own deposition leaves 0 K of rev-vdW-DF2's window if its carbon can also become graphite with no barrier. At 400 °C rev-vdW-DF2 favours solid C after Rh(EtCp)(chd), by 0.68 eV an atom. The model keeps such atoms on top, for another dose to remove, so a real film may be less pure, or that solid. The precursor's carbon has no sink in the model's main runs, so any that stays shuts the face, and limits the growth by assumption. A lack of deposition by the precursor alone, or a window's upper end, is therefore no sign that it's stable. In the other limit, if its carbon can also become graphite with no barrier, which may be too easy, the precursor alone first goes on depositing at 275 °C in rev-vdW-DF2. Only bare C atoms and chains become graphite, so any other fragments can jam the face, and delay that by over 100 K. At 350 to 375 °C in optB88-vdW the cycles don't settle, but swing, and their mean is given. Such swings need the model's uniform layer, and may not be real.", "rev-vdW-DF2": 25.0, "r²SCAN+rVV10": 0.0, "optB88-vdW": 25.0, "RPBE": 0.0}, {"member": "N2H4", "note": "With shared crowding, 0 K. The precursor's own deposition leaves 0 K of rev-vdW-DF2's window if its carbon can also become graphite with no barrier. At 400 °C, in most or all of the last cycles, rev-vdW-DF2 favours solid C after Rh(EtCp)(chd), by 0.67 eV an atom. The model keeps such atoms on top, for another dose to remove, so a real film may be less pure, or that solid. The precursor's carbon has no sink in the model's main runs, so any that stays shuts the face, and limits the growth by assumption. A lack of deposition by the precursor alone, or a window's upper end, is therefore no sign that it's stable. In the other limit, if its carbon can also become graphite with no barrier, which may be too easy, the precursor alone first goes on depositing at 275 °C in rev-vdW-DF2. Only bare C atoms and chains become graphite, so any other fragments can jam the face, and delay that by over 100 K. At 400 °C in rev-vdW-DF2; 425 °C in optB88-vdW the cycles don't settle, but swing, and their mean is given. Such swings need the model's uniform layer, and may not be real.", "rev-vdW-DF2": 25.0, "r²SCAN+rVV10": 0.0, "optB88-vdW": 0.0, "RPBE": 0.0}, {"member": "NH3", "note": "The precursor's carbon has no sink in the model's main runs, so any that stays shuts the face, and limits the growth by assumption. A lack of deposition by the precursor alone, or a window's upper end, is therefore no sign that it's stable. In the other limit, if its carbon can also become graphite with no barrier, which may be too easy, the precursor alone first goes on depositing at 275 °C in rev-vdW-DF2. Only bare C atoms and chains become graphite, so any other fragments can jam the face, and delay that by over 100 K. Near or below the simulated amounts of N*, DFT's layers rebuild the face or react, so their saturation is unsure, and a real face may go on reacting.", "rev-vdW-DF2": 0.0, "r²SCAN+rVV10": 0.0, "optB88-vdW": 0.0, "RPBE": 0.0}, {"member": "O2", "note": "With shared crowding, 75 K. The precursor's own deposition leaves 100 K of rev-vdW-DF2's window if its carbon can also become graphite with no barrier. At 300 °C rev-vdW-DF2 favours solid C after Rh(EtCp)(chd), by 0.79 eV an atom; and RhO2 after O2, by 0.44 eV an atom. The model keeps such atoms on top, for another dose to remove, so a real film may be less pure, or that solid. The precursor's carbon has no sink in the model's main runs, so any that stays shuts the face, and limits the growth by assumption. A lack of deposition by the precursor alone, or a window's upper end, is therefore no sign that it's stable. In the other limit, if its carbon can also become graphite with no barrier, which may be too easy, the precursor alone first goes on depositing at 275 °C in rev-vdW-DF2. Only bare C atoms and chains become graphite, so any other fragments can jam the face, and delay that by over 100 K. RhO2 leaves as fast as its vapour pressure in the model allows at 350 to 425 °C in RPBE. That rate is an upper bound, and the pressure can be several powers of ten off, so any etching, onset or end of growth there is unsure. Up to 400 °C the film is etched as RhO2 in only some functionals (375 to 400 °C in RPBE), so that may be their error. At 375 °C that gas's vapour pressure is about 1e-17 Pa in rev-vdW-DF2, 1e-23 Pa in r²SCAN+rVV10, 1e-18 Pa in optB88-vdW and 1e-5 Pa in RPBE. Near or below the simulated amounts of O*, DFT's layers rebuild the face or react, so their saturation is unsure, and a real face may go on reacting.", "rev-vdW-DF2": 250.0, "r²SCAN+rVV10": 200.0, "optB88-vdW": 250.0, "RPBE": 0.0}, {"member": "O2 and then H2", "note": "The precursor's own deposition leaves 125 K of rev-vdW-DF2's window if its carbon can also become graphite with no barrier. At 275 °C rev-vdW-DF2 favours solid C after Rh(EtCp)(chd), by 0.74 eV an atom; and RhO2 after O2, by 0.46 eV an atom. The model keeps such atoms on top, for another dose to remove, so a real film may be less pure, or that solid. The precursor's carbon has no sink in the model's main runs, so any that stays shuts the face, and limits the growth by assumption. A lack of deposition by the precursor alone, or a window's upper end, is therefore no sign that it's stable. In the other limit, if its carbon can also become graphite with no barrier, which may be too easy, the precursor alone first goes on depositing at 275 °C in rev-vdW-DF2. Only bare C atoms and chains become graphite, so any other fragments can jam the face, and delay that by over 100 K. RhO2 leaves as fast as its vapour pressure in the model allows at 350 to 425 °C in RPBE. That rate is an upper bound, and the pressure can be several powers of ten off, so any etching, onset or end of growth there is unsure. At 200 °C in optB88-vdW the cycles don't settle, but swing, and their mean is given. Such swings need the model's uniform layer, and may not be real. Up to 400 °C the film is etched as RhO2 in only some functionals (375 to 400 °C in RPBE), so that may be their error. At 375 °C that gas's vapour pressure is about 1e-17 Pa in rev-vdW-DF2, 1e-23 Pa in r²SCAN+rVV10, 1e-18 Pa in optB88-vdW and 1e-5 Pa in RPBE. Near or below the simulated amounts of O*, DFT's layers rebuild the face or react, so their saturation is unsure, and a real face may go on reacting.", "rev-vdW-DF2": 275.0, "r²SCAN+rVV10": 225.0, "optB88-vdW": 275.0, "RPBE": 0.0}, {"member": "O3", "note": "With shared crowding, 75 K. The precursor's own deposition leaves 100 K of rev-vdW-DF2's window if its carbon can also become graphite with no barrier. At 300 °C rev-vdW-DF2 favours solid C after Rh(EtCp)(chd), by 0.79 eV an atom; and RhO2 after O3, by 0.44 eV an atom. The model keeps such atoms on top, for another dose to remove, so a real film may be less pure, or that solid. The precursor's carbon has no sink in the model's main runs, so any that stays shuts the face, and limits the growth by assumption. A lack of deposition by the precursor alone, or a window's upper end, is therefore no sign that it's stable. In the other limit, if its carbon can also become graphite with no barrier, which may be too easy, the precursor alone first goes on depositing at 275 °C in rev-vdW-DF2. Only bare C atoms and chains become graphite, so any other fragments can jam the face, and delay that by over 100 K. RhO2 leaves as fast as its vapour pressure in the model allows at 350 to 450 °C in RPBE. That rate is an upper bound, and the pressure can be several powers of ten off, so any etching, onset or end of growth there is unsure. Up to 400 °C the film is etched as RhO2 in only some functionals (375 to 400 °C in RPBE), so that may be their error. At 375 °C that gas's vapour pressure is about 1e-17 Pa in rev-vdW-DF2, 1e-23 Pa in r²SCAN+rVV10, 1e-18 Pa in optB88-vdW and 1e-5 Pa in RPBE. Near or below the simulated amounts of O*, DFT's layers rebuild the face or react, so their saturation is unsure, and a real face may go on reacting.", "rev-vdW-DF2": 250.0, "r²SCAN+rVV10": 200.0, "optB88-vdW": 250.0, "RPBE": 0.0}, {"member": "O3 and then H2", "note": "The precursor's own deposition leaves 125 K of rev-vdW-DF2's window if its carbon can also become graphite with no barrier. At 275 °C rev-vdW-DF2 favours solid C after Rh(EtCp)(chd), by 0.74 eV an atom; and RhO2 after O3, by 0.46 eV an atom. The model keeps such atoms on top, for another dose to remove, so a real film may be less pure, or that solid. The precursor's carbon has no sink in the model's main runs, so any that stays shuts the face, and limits the growth by assumption. A lack of deposition by the precursor alone, or a window's upper end, is therefore no sign that it's stable. In the other limit, if its carbon can also become graphite with no barrier, which may be too easy, the precursor alone first goes on depositing at 275 °C in rev-vdW-DF2. Only bare C atoms and chains become graphite, so any other fragments can jam the face, and delay that by over 100 K. RhO2 leaves as fast as its vapour pressure in the model allows at 350 to 450 °C in RPBE. That rate is an upper bound, and the pressure can be several powers of ten off, so any etching, onset or end of growth there is unsure. Up to 400 °C the film is etched as RhO2 in only some functionals (375 to 400 °C in RPBE), so that may be their error. At 375 °C that gas's vapour pressure is about 1e-17 Pa in rev-vdW-DF2, 1e-23 Pa in r²SCAN+rVV10, 1e-18 Pa in optB88-vdW and 1e-5 Pa in RPBE. Near or below the simulated amounts of O*, DFT's layers rebuild the face or react, so their saturation is unsure, and a real face may go on reacting.", "rev-vdW-DF2": 275.0, "r²SCAN+rVV10": 225.0, "optB88-vdW": 275.0, "RPBE": 0.0}], "agreement": {"margin": 25.0, "all methods but RPBE": {"on_each_member's_sign": {"agree": 5, "disagree": 0, "too_close_to_tell": 5}, "on_each_pair's_order": {"agree": 26, "disagree": 0, "too_close_to_tell": 19}}, "all methods": {"on_each_member's_sign": {"agree": 0, "disagree": 0, "too_close_to_tell": 10}, "on_each_pair's_order": {"agree": 0, "disagree": 0, "too_close_to_tell": 45}}, "r²SCAN+rVV10 against rev-vdW-DF2": {"on_each_member's_sign": {"agree": 6, "disagree": 0, "too_close_to_tell": 4}, "on_each_pair's_order": {"agree": 30, "disagree": 0, "too_close_to_tell": 15}, "mean_difference": -25.0, "mean_absolute_difference_as_percent_of_the_mean_size": 24.6, "mean_absolute_difference_in_changes_between_members_as_percent_of_their_mean_size": 25.5}, "optB88-vdW against rev-vdW-DF2": {"on_each_member's_sign": {"agree": 5, "disagree": 0, "too_close_to_tell": 5}, "on_each_pair's_order": {"agree": 29, "disagree": 0, "too_close_to_tell": 16}, "mean_difference": -15.0, "mean_absolute_difference_as_percent_of_the_mean_size": 10.5, "mean_absolute_difference_in_changes_between_members_as_percent_of_their_mean_size": 20.7}, "RPBE against rev-vdW-DF2": {"on_each_member's_sign": {"agree": 0, "disagree": 0, "too_close_to_tell": 10}, "on_each_pair's_order": {"agree": 0, "disagree": 0, "too_close_to_tell": 45}, "mean_difference": -142.0, "mean_absolute_difference_as_percent_of_the_mean_size": 100.0, "mean_absolute_difference_in_changes_between_members_as_percent_of_their_mean_size": 100.0}}}]}